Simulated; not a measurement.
{"property": "structure and energy of a dislocation's core", "host": "ZnS", "host_structure": "zinc-blende", "dislocation": "perfect 60° dislocation", "burgers_vector": "1/2⟨110⟩, 3.81 Å long", "line": "⟨110⟩", "glide_plane": "{111}", "form": "Zn core: another bonding, which relaxed from the start 'glide set, with a 5/7 ring and its core atoms paired along the line'; S core: another bonding, which relaxed from the start 'glide set, with a 5/7 ring and its core atoms paired along the line', split or spread over 7 Å (rings as seen along the line)", "series": "The perfect 60° dislocation by host and by form, and the dislocations of ZnS.", "cell": "A periodic cell of 288 atoms, 7.6 Å long along the line, has two straight dislocations of opposite sign. Each lies 18 Å from the nearest other, and the cell was strained to cancel its mean stress, except along the line. They were begun undissociated, and the cell is too small for widely split partials. The two cores are chemically unlike, and can carry opposite charges, which shifts each one's electrostatic potential.", "method": "Plane-wave PAW DFT, at 0 K, with no vibrations or spin–orbit coupling. Every run has a cutoff of 330 eV (the middle of its fade, and below the program's default for many elements) and Gaussian smearing of 0.01 eV. r²SCAN relaxed the structures, at its own lattice. The values in HSE06 and a dielectric-dependent r²SCAN hybrid (18.4% exact exchange, which is 1/ε∞ in r²SCAN) are single points on those. Each supercell's energy follows the DFT code's search for lower electronic states, magnetic ones included. Forces are under 0.005 eV/Å on a 1×1×2 k-mesh that is shifted by a quarter step. The final energies and bands are on Γ-centred meshes, of 1×1×6 in r²SCAN, and 1×1×4 in HSE06 and the dielectric-dependent r²SCAN hybrid.", "search": "Classical potentials, fitted to other crystals of this sort or to this one, relaxed 9527 starts from elasticity, some after heating. DFT relaxed 4 of their low or well-known forms. The learned potential PET-MAD then relaxed 480 random leaps from the lowest, and DFT relaxed 5 of its other forms. Any that then split widely, glided or reacted with its partner is left out, though it may be lower. Only neutral, stoichiometric cells of this period were tried.", "definition": "Energies are for each Å of one dislocation, as the mean of the two. The excess is over the same atoms in the perfect crystal, and depends on this cell. The core's energy is that less the array's anisotropic elastic energy, such that a lone dipole of width d along x has 2 E_core + 2 K ln(d/b). So it depends on the choice of b as the core's radius. The excess volume is the cell's over the crystal's for the same atoms, at the crystal's length along the line. Forms are compared by the core's energy, with r²SCAN's elastic energies in every method.", "known_errors": "This kind of calculation missed its check against measurements. Only 4 of 11 HSE06 level depths were within a factor of 1.5 (median error 61%), and those of partials in CdTe, ZnSe and GaN, which charge each other in these cells, were 680–850% too deep. r²SCAN matched 9 of 11 imaged forms, no better than guessing, missing AlN's edge and GaN's mixed core. Two spacings in CdTe were 1% and 11% too wide. Energies and bond lengths are unchecked. For the lowest forms of 12 partials and Lomer dislocations, a cell with 1.8 times the atoms changed the core's energy by 0.005 eV/Å (2%) on average, and the array's HSE06 gap by 0.05 eV (5%). Split and metallic cores can change several times as much. In 19 random cases, twice as many leaps from another seed found a lower form twice, by up to 0.015 eV/Å (4%), and once missed the first search's, by 0.07 eV/Å (12%). In 58 tests of r²SCAN, PBEsol and RPBE on small cells, these settings gave forces within 0.5% of those at 600 eV with the default cores.", "doubts": ["Some of these results are doubtful; see the notes after them."], "excess_energy_eV_per_ang": {"r²SCAN": 0.99, "HSE06": 0.982, "dielectric-dependent r²SCAN hybrid": 1.022}, "in_r²SCAN": {"core_energy_eV_per_ang": 0.509, "elastic_energy_eV_per_ang": 0.481, "prefactor_K_eV_per_ang": 0.341, "excess_volume_ang3_per_ang": 1.3, "crystal": {"lattice_ang": {"a": 5.39}, "stiffness_GPa": {"C11": 107, "C12": 64, "C44": 50}}}, "forms": {"energy_over_r²SCAN's_lowest_form_eV_per_ang": {"Zn core: a bonding that the learned potential proposed, split or spread over 7 Å; S core: a bonding that the learned potential proposed, split or spread over 9 Å": {"r²SCAN": 0.0, "HSE06": 0.0, "dielectric-dependent r²SCAN hybrid": 0.0}, "Zn core: another bonding, which relaxed from the start 'glide set, with a 5/7 ring and its core atoms paired along the line'; S core: another bonding, which relaxed from the start 'glide set, with a 5/7 ring and its core atoms paired along the line', split or spread over 7 Å (rings as seen along the line)": {"r²SCAN": 0.04, "HSE06": 0.041, "dielectric-dependent r²SCAN hybrid": 0.042}}, "caution": "Some of these results are doubtful; see the notes after them.", "starts_that_gave_no_form_of_their_own": {"shuffle set, with a fivefold column": "The two dislocations glided towards each other.", "shuffle set, reconstructed": "The two dislocations glided towards each other."}, "notes_on_the_results": {"caution": ["The forms' two cores ended from 18 to 21 Å apart along x. The elastic term makes up for that only roughly: one 60° core of Si differed by 0.06 eV/Å (18%) between 17 and 21 Å."]}}, "Kohn_Sham_levels": {"about": "In eV above the perfect crystal's valence edge, as the potential at the atoms farthest from the cores places it, and at the mesh's k-points. They include the shifts from the array's strain. Where has_gap is false, bands overlap or are partly filled. bands has up to four filled and four empty ones that reach into the gap (in a magnetic cell each is one spin's), each as its lowest and highest level, its filling, and at its end nearest mid-gap its shares within 2.3 bonds of the Zn core and the S core (where an even spread gives 0.13).", "r²SCAN": {"crystal's_gap": 2.71, "highest_filled_level": 1.15, "lowest_empty_level": 2.41, "has_gap": true}, "HSE06": {"crystal's_gap": 3.38, "highest_filled_level": 1.22, "lowest_empty_level": 3.06, "has_gap": true, "bands": [[0.16, 0.3, 1.0, 0.01, 0.71], [0.2, 0.39, 1.0, 0.01, 0.71], [0.47, 0.53, 1.0, 0.0, 0.83], [1.14, 1.22, 1.0, 0.0, 0.94], [3.06, 3.24, 0.0, 0.49, 0.04], [3.2, 3.68, 0.0, 0.85, 0.01], [3.27, 3.94, 0.0, 0.84, 0.01]]}, "dielectric-dependent r²SCAN hybrid": {"crystal's_gap": 3.95, "highest_filled_level": 1.25, "lowest_empty_level": 3.57, "has_gap": true}}, "structure_in_r²SCAN": {"about": "z is along the line, and y normal to {111}. The atoms nearest to a core are given as element, x, y and z in Å from its middle, and Löwdin charge in e (less the cell's mean). Atoms count as bonded within 1.2 times the crystal's bond, and like ones that share no unlike neighbour within 1.22 times their covalent radii's sum and 1.4 bonds (1.5 if both lack a neighbour). A core is named after the element of most of its oddly bonded atoms.", "cell_ang": [[17.84, -18.74, -0.75], [21.76, 18.74, 0.69], [0.0, 0.0, 7.62]], "Zn core": {"period_ang": 7.62, "in_7.62_ang_of_line": {"rings_of_3_4_5_or_7_atoms": {"3": 1, "5": 4, "7": 6}, "atoms_without_their_four_usual_neighbours": {"Zn bonded to 2 S and 2 Zn": 2, "Zn bonded to 3 S": 1, "Zn bonded to 3 S and 2 Zn": 1}}, "shortest_and_longest_bonds_ang": {"Zn–S": [2.23, 2.58], "Zn–Zn": [2.43, 2.55]}, "least_and_greatest_bond_angle_deg": [58, 150], "least_and_greatest_Voronoi_volume_percent_over_the_crystal's": [-10.1, 13.9], "electron's_potential_energy_around_it_over_the_far_atoms'_eV": -0.31, "atoms": ["Zn 0.80 0.57 6.93 1.01", "Zn -1.27 0.62 0.79 0.89", "Zn 1.45 0.62 3.03 1.15", "Zn -1.42 0.68 5.96 0.90", "S 1.60 -0.48 4.96 -1.20", "S 1.72 -0.51 1.11 -1.20", "Zn 1.02 -2.82 4.59 1.19", "S -3.00 -0.48 1.81 -1.21", "Zn 1.03 -2.87 0.79 1.19", "S 1.59 2.76 6.96 -1.23", "S -1.52 2.82 1.41 -1.23", "S -1.55 2.81 5.17 -1.23", "S 1.57 2.85 3.14 -1.20", "S -3.24 -0.56 5.59 -1.21", "Zn 0.59 3.64 5.11 1.21", "S -1.30 -3.46 4.23 -1.18", "S -1.29 -3.47 0.41 -1.18", "Zn 0.60 3.68 1.21 1.21", "Zn -2.58 -2.81 2.24 1.19", "Zn -2.60 -2.85 6.06 1.19", "Zn 4.04 0.34 4.88 1.18", "Zn 4.09 0.34 1.01 1.19", "S 2.13 -3.61 6.50 -1.19", "S 2.13 -3.62 2.71 -1.18", "Zn -4.27 0.33 3.63 1.20", "Zn -4.33 0.27 7.53 1.18", "Zn -2.65 3.56 3.29 1.21"]}, "S core": {"period_ang": 7.62, "in_7.62_ang_of_line": {"rings_of_3_4_5_or_7_atoms": {"5": 2, "7": 4}, "atoms_without_their_four_usual_neighbours": {"S bonded to 1 S and 2 Zn": 1, "S bonded to 1 S and 3 Zn": 1, "S bonded to 3 Zn": 3}}, "shortest_and_longest_bonds_ang": {"Zn–S": [2.21, 2.68], "S–S": [2.11, 2.11]}, "least_and_greatest_bond_angle_deg": [81, 133], "least_and_greatest_Voronoi_volume_percent_over_the_crystal's": [-6.4, 17.1], "electron's_potential_energy_around_it_over_the_far_atoms'_eV": 0.32, "atoms": ["S -0.16 -0.47 6.45 -1.18", "Zn -0.38 0.54 0.85 1.20", "Zn -1.17 0.50 4.71 1.19", "S -1.33 -0.33 2.65 -1.19", "S 1.85 -0.43 1.33 -0.63", "S 1.89 -0.46 3.44 -0.60", "Zn -1.03 -2.58 6.44 1.20", "S -0.42 2.80 4.93 -1.19", "Zn -1.18 -2.58 2.62 1.20", "S -0.30 2.88 1.11 -1.19", "Zn 2.03 -2.69 4.18 1.20", "Zn 2.02 -2.71 0.59 1.20", "S -0.10 -3.47 4.46 -1.21", "S -0.11 -3.49 0.74 -1.21", "S -3.73 -0.27 4.80 -1.18", "Zn 3.78 0.50 0.24 1.18", "Zn -1.54 3.55 3.00 1.19", "S -3.86 -0.36 0.80 -1.18", "Zn -1.56 3.56 6.83 1.19", "Zn 1.91 3.43 5.19 1.19", "Zn 3.91 0.51 3.84 1.19", "Zn 1.98 3.53 1.40 1.19", "S 3.21 2.72 7.21 -1.19", "S 3.26 2.79 3.39 -1.19"]}}, "notes_on_the_results": {"doubts": ["A core is split or spread over 7 Å, so its parts lie nearer to the other dislocation than its middle does, and its energy depends on this cell more than a compact one's."]}, "run_times": ["r²SCAN relaxations of a clean dipole's atoms and cell, in the DFT code, 10 runs (288 atoms): 497 to 5,755 s each on 16 vCPUs (AMD EPYC).", "r²SCAN single point of a clean dipole, with a search for lower electronic states, in the DFT code (288 atoms): 23 s on one H200.", "HSE06 single point of a clean dipole, with a search for lower electronic states, in the DFT code (288 atoms): 41 s on one H200.", "dielectric-dependent r²SCAN hybrid single point of a clean dipole, with a search for lower electronic states, in the DFT code (288 atoms): 60 s on one H200.", "a search for other forms of the cores, with the learned potential PET-MAD, 3 runs (288 atoms): 345 to 910 s each on 16 vCPUs (AMD EPYC, Intel Xeon).", "r²SCAN single point of the perfect supercell, with a search for lower electronic states, in the DFT code (288 atoms): 19 s on one H100.", "HSE06 single point of the perfect supercell, with a search for lower electronic states, in the DFT code (288 atoms): 36 s on one H200.", "dielectric-dependent r²SCAN hybrid single point of the perfect supercell, with a search for lower electronic states, in the DFT code (288 atoms): 47 s on one H200."]}